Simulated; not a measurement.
{"formula": "RbCeAgSe3", "space_group": "Cmcm", "property": "effective masses", "method": {"name": "r²SCAN+rVV10 without spin–orbit coupling or phonons, as the bare bands' conductivity masses, averaged over each edge's carriers at 300 K", "program": "The DFT code and BoltzTraP2 26.3.1"}, "notes": ["A carrier's mass is the harmonic mean over directions.", "The distance to the next band is the least at one k-point, among the states within 0.1 eV of the edge.", "A density-of-states mass gives the effective density of states at 300 K, and can lie under the conductivity mass where a band isn't parabolic.", "Values are capped at 50 mₑ. A heavier mass is only rough, and the interpolation's noise can make it far too light.", "Coordinates of k are in the reciprocal axes of the conventional cell.", "The remaining notes are on the crystal's structure and ground state.", "r²SCAN leaves the 4f electron of trivalent Ce at the Fermi level, which can make an insulator a metal. A partly filled 4f shell has several states in r²SCAN, and a calculation can end in one that is up to 0.1 eV per atom above the lowest.", "r²SCAN+rVV10 puts Cu's and Ag's filled d levels too high, so such a compound's gap is typically 0.6 to 1.1 eV too narrow, and can close."], "caution": "Some of these results are doubtful; see the notes after them.", "values": {"electron_mass_mₑ": "over 50", "electron_masses_by_direction_mₑ": {"along a": 43, "along c": "over 50", "along b": "over 50"}, "electron_density_of_states_mass_mₑ": 37, "effective_density_of_conduction_states_at_300_K_per_cm3": 5.6e+21, "conduction_bottom_at": "zone-boundary point k = (0, 1, 0)", "distance_to_the_next_conduction_band_eV": 0.0, "hole_mass_mₑ": 1.4, "hole_masses_by_direction_mₑ": {"along a": 0.6, "along c": 2.2, "along b": 21}, "hole_density_of_states_mass_mₑ": 2.6, "effective_density_of_valence_states_at_300_K_per_cm3": 1e+20, "valence_top_at": "Γ", "distance_to_the_next_valence_band_eV": 0.0}, "structure": {"cell": {"a": 4.269, "b": 14.752, "c": 10.89}, "sites": [["Rb", "4c", 0, 0.2537, 0.25], ["Ag", "4c", 0, 0.5404, 0.25], ["Ce", "4a", 0, 0, 0], ["Se", "4c", 0, 0.9344, 0.25], ["Se", "8f", 0, 0.3725, 0.5432]], "relaxed_in": "r²SCAN+rVV10", "starting_structure": "a guess, made by putting other elements into another crystal's structure, and relaxing or resizing it with learned potentials"}, "ground_state": {"method": "r²SCAN+rVV10", "program": "dft", "energy_above_hull_meV_per_atom": 0, "magnetic_order": "none"}, "notes_on_the_results": {"notes": ["The conduction band comes within 0.02 eV of its bottom at Γ too.", "Electrons, whose edge lies at the zone-boundary point k = (0, 1, 0): 42.9 mₑ along a, 96 along c and 2500 along b, with a harmonic mean of 88. Their band comes within 0.02 eV of that edge at Γ, where the gap counts as direct. Their density-of-states mass, with all bands and valleys, is 36.6 mₑ. At the edge's own wavevector, the next band lies 0.01 eV higher. Among the states within 0.1 eV of the edge, that vertical distance falls to zero.", "HSE06 puts the conduction bottom near k = (0.44, 0, 0), so the electrons' masses may differ from these.", "The conduction band may be cerium's 4f, which r²SCAN misplaces.", "The remaining notes are on the crystal's structure and ground state.", "Its Ce comes out tetravalent, with no moment, which is doubtful in a compound without N, O, F or Cl: in our tests Ce was trivalent in all 30 such compounds that had a gap and a measured structure, though most of their formulas ask for that. So the real crystal, if it exists, may have moments on Ce, and then a narrower gap or none, whatever the method's usual error."], "on_the_method": {"known_error": "We have no test on bands as narrow as its electrons', whose masses depend strongly on the functional, and whose real carriers often hop as small polarons."}}, "run_times": {"this_property": ["r²SCAN+rVV10 single point with band energies, 6 runs (12 atoms, 80 k-points): from 17 s (bands at 61 k-points) to 77 s (bands at 320 k-points) on 16 vCPUs (Intel Xeon), summing to 3.5 min.", "BoltzTraP2, band interpolation and Boltzmann transport (12 atoms, 19 bands, 548 irreducible k-points): 28 s on 4 vCPUs (AMD EPYC).", "Together these used 58 vCPU-minutes."]}}